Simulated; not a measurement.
{"film": "amorphous In–Ga–Zn oxide (In:Ga:Zn = 1:1:4)", "defect": "an oxygen vacancy", "series": "Oxygen vacancies in amorphous In–Ga–Zn oxide (In:Ga:Zn = 1:1:4), from site to site", "method": "Plane-wave PAW DFT in our DFT code, at the one k-point (¼, ¼, ¼) and at the film's own fixed lattice. r²SCAN found the structures, with the middle of a smooth cutoff at 330 eV in the searches and then at 540 eV. HSE06, DD-PBE0 and HISS are single points at those structures, at 510 eV. DD-PBE0 has 1/ε∞ = 0.272 of exact exchange, by the film's calculated ε∞, and HISS is a double range-separated hybrid. An even number of electrons was relaxed without spin, and then tested for a lower magnetic state in r²SCAN, but in the hybrids only at saddles with a narrow gap. \"HSE06, relaxed\" is no single point, but has each structure converged again in HSE06. At each charge DFT relaxed starting structures about the site, and for a full shell that stayed there a learned potential proposed more. The lowest form at the site was taken, which needn't be the lowest in the cell. Where hops were searched, it then settled, step by step, into any lower minimum that it reaches with its electrons kept, either over less than 0.2 eV or, if that minimum is no hop away, by a way no higher than its lowest hop. Values are for the settled form unless they say otherwise. A vacancy lies at that O site of the perfect film which is left over when all O are matched to those by the least movement, so it can move while trapped electrons stay on some of the same metals. An ionised one often settles at another site, and its main level then includes that move. Annealing, which wasn't done, would let an ionised one find lower sites and the glass close up further about it, and so raise its levels. A hop moves an O or H by over 1.5 Å to another site, or changes what an H is bonded to. It keeps any trapped electrons at every minimum and saddle on its way, and in r²SCAN has a barrier back of at least 0.15 eV. Its barrier is r²SCAN's highest saddle over the start, with no zero-point energy or correction for images. Where it has several, those within 0.1 eV of that one were tested too, and some lower ones, as where its prefactor is large. Its rate adds the waiting time over any of them that lengthens the wait by a quarter or more in some method. An untested one may still be the slowest. A rate is along that one way, and counts no time in any minimum but the start. A hop's end may fall further. A single hop may be undone, so these aren't the activation energies of diffusion. Climbing-image nudged elastic bands (NEBs) ran towards the likeliest neighbouring minima. A saddle was sought at each hump, and any that converged was relaxed down both sides, until saddles, or NEBs with no hump, joined the two ends, or a few rounds had run. The lowest hops found are given, with each sort of end in turn. Rates are from harmonic transition-state theory with quantum modes and no thermal expansion, times Skodje and Truhlar's tunnelling factor for a parabolic barrier. A prefactor is one saddle's rate divided by exp(−barrier/kT), so it includes the zero-point energy, which the barrier leaves out. Every method's rate has r²SCAN's prefactor, in which any other mode within 15 cm⁻¹ of zero counts as 15. The modes are the whole cell's, at the lower cutoff. Structures and charges are r²SCAN's. In, Ga and Zn count as bonded to O within 2.65, 2.35 and 2.5 Å, and to H within 2.45, 2.2 and 2.25. A bond to O is broken or made if it passes that by 0.15 Å on both sides. Coordinates are in Å from the O, the vacant site, the H or the middle of two H.", "film's_making": "The film is modelled by 6 cubic, periodic and stoichiometric cells of 156 atoms, with no surface and no hydrogen of their own. A learned potential cooled each from a melt, at 10 K/ps from 1,900 to 700 K, at no pressure. 2 more of this film's cells were dropped for beginning to crystallise. r²SCAN relaxed the cells to zero pressure, though a cube keeps a shear stress of about 1 GPa, and aged them: it put a vacancy (neutral, and +2) or a proton at each O, or a hydride beside each metal atom, relaxed, undid that and relaxed again, and kept any form that was over 0.04 eV lower with no O–O or metal–metal bond. A wider search can still find lower ones. A sputtered or ALD film isn't made so, and its structure may differ.", "known_errors": "At 34 sites r²SCAN's search was repeated with twice the effort and another seed. Of their 50 lowest barriers, 37 stayed within 0.05 eV. The rest moved by a median of 24%, and three several-fold, mostly as the defect began in another form. At the full cutoff and with opposite finite differences, 12 hops' r²SCAN prefactors moved by 0.08 of a decade (root mean square; 20%), but the harmonic approximation itself wasn't tested. Converged again in cells eight times as large, in r²SCAN at the lower cutoff, 61 barriers moved by 0.10 eV (root mean square; 12% of their mean), and most where the defect rearranges the film widely. Nine more had saddles whose filled level lay over r²SCAN's conduction edge or within 0.3 eV of it, and at least four of those ionised. Even with their electrons kept at the defect, the nine fell by 25% on average (17% in HSE06 at those structures), and two by over 75%. At the same structures, 31 r²SCAN barriers differed in VASP by 0.05 eV (root mean square; 6%). Against the RPA at the same structures, 36 barriers of defects with H were on average 12% lower in r²SCAN, and 7 to 8% in HSE06 and DD-PBE0, while HISS's scattered by 12%. For 24 of bare vacancies, the root mean square difference was 5% in HSE06 and DD-PBE0, 10% in r²SCAN and 14% in HISS. ", "lab_check": "We found no measured barrier or rate that is known to be this defect's, so these values are unchecked. Models of films' anneals and transistors' drift that were built on like calculations have missed their tests against measurements.", "cell": {"atoms": "In12 Ga12 Zn48 O84", "side_Å": 12.49, "film's_density_g/cm³": 5.7}, "site": "cell 1, site 83 (Ga2Zn), an O that was chosen at random, apart from its cell's others", "charges": [{"charge": "+2", "start": {"vacant_O_site_in_the_perfect_film,_which_isn't_the_chosen_one": {"its_metals_(and_how_many_O_each_has)": "Ga at 1.88 Å (4 O), Zn at 1.99 Å (4 O), Zn at 2.08 Å (5 O), Zn at 2.20 Å (5 O)", "Bader_charge_e": -1.31, "electron's_potential_energy_over_the_mean_at_O_eV": -0.25}}, "search": "21 relaxations at neighbouring places, 55 NEBs and 53 saddles, after pooling with another search in this cell", "hops": [{"hop": "the vacancy moves", "saddles_on_the_way": 4, "at_the_highest": "a rearrangement on the way", "film's_change": {"furthest_move": "O by 1.53 Å", "move_over_0.5_Å": "5 O and 2 Zn", "bonds_broken": "1 Ga–O and 4 Zn–O", "bonds_made": "2 Ga–O and 3 Zn–O"}, "saddle": {"its_unstable_mode_moves_most": "O", "moving_O's_metals": "Ga at 1.83 Å (4 O), Zn at 1.88 Å (4 O), Zn at 1.94 Å (4 O)", "atoms_within_3.5_Å_of_the_moving_O_xyz": "O 0.00 0.00 0.00; Ga -0.79 -0.92 -1.37; Zn -0.08 1.79 0.54; Zn 1.41 -0.77 1.09; Ga -1.86 -0.63 1.43; O -2.21 -1.45 -0.23; O -1.51 1.33 1.83; Zn 2.30 1.10 -1.16; O -1.62 0.32 -2.45; O 0.41 -2.09 -2.06; O 2.96 -0.03 0.15; O 1.18 0.58 2.68; O 1.25 -2.67 0.87; O 1.69 2.63 0.18; O -0.84 -1.75 2.46; O -0.67 3.10 -0.87", "imaginary_wavenumber_cm⁻¹": 126}, "end": {"metals_about_the_emptied_site": "InZn2"}, "end_over_the_start_eV": {"r²SCAN": 0.44, "HSE06": 0.6, "DD-PBE0": 0.62, "HISS": 0.77, "HSE06, relaxed": 0.59}, "barrier_eV": {"r²SCAN": 0.7, "HSE06": 0.85, "DD-PBE0": 0.87, "HISS": 1.03, "HSE06, relaxed": 0.82}, "barrier's_range_across_methods": {"eV": 0.33, "percent_of_their_mean": 39}, "zero-point_change_eV": -0.05, "other_saddles_that_slow_it": [{"over_r²SCAN's_highest_eV": {"r²SCAN": -0.06, "HSE06": -0.08, "DD-PBE0": -0.07, "HISS": -0.05}, "imaginary_wavenumber_cm⁻¹": 80, "zero-point_change_eV": -0.06, "prefactor_THz": {"100 °C": 21.0, "250 °C": 16.0, "400 °C": 14.0}}], "rates": {"100 °C": {"prefactor_THz": 34.0, "log10_of_the_rate_per_second": {"r²SCAN": 3.9, "HSE06": 2.0, "DD-PBE0": 1.7, "HISS": -0.5, "HSE06, relaxed": 2.4}, "range_in_decades": 4.5}, "250 °C": {"prefactor_THz": 28.0, "log10_of_the_rate_per_second": {"r²SCAN": 6.5, "HSE06": 5.2, "DD-PBE0": 4.9, "HISS": 3.3, "HSE06, relaxed": 5.4}, "range_in_decades": 3.2}, "400 °C": {"prefactor_THz": 25.0, "log10_of_the_rate_per_second": {"r²SCAN": 7.9, "HSE06": 6.9, "DD-PBE0": 6.7, "HISS": 5.4, "HSE06, relaxed": 7.1}, "range_in_decades": 2.5}}, "notes": ["Its rates count the other saddle given too, while the barrier and the prefactor beside them are those of r²SCAN's highest alone. A height over it is from single points at both saddles, as the search left them, with spin tested only at a narrow gap. Relaxed HSE06 takes HSE06's."]}, {"hop": "the vacancy moves", "saddles_on_the_way": 3, "at_the_highest": "a rearrangement on the way", "film's_change": {"furthest_move": "O by 1.64 Å", "move_over_0.5_Å": "3 O and 1 Zn", "bonds_broken": "1 In–O and 3 Zn–O", "bonds_made": "2 Ga–O and 2 Zn–O"}, "saddle": {"its_unstable_mode_moves_most": "O", "moving_O's_metals": "Ga at 1.80 Å (4 O), Zn at 1.90 Å (4 O)", "atoms_within_3.5_Å_of_the_moving_O_xyz": "O 0.00 0.00 0.00; Ga -1.27 -1.10 -0.66; Zn 0.29 1.17 1.47; Ga 1.39 -1.89 1.45; Zn -0.66 1.03 -2.60; O -1.61 1.11 2.17; O -2.77 -0.83 0.47; O -1.74 -0.49 -2.33; O -0.11 -1.63 2.53; O 1.89 -0.72 -2.28; O 1.23 -2.82 -0.14; O 2.91 -1.01 0.53; In -2.86 1.32 0.46; Zn -2.10 -0.94 2.34; Zn 0.93 3.08 -0.75; O 0.36 3.12 1.12; O -1.46 -2.93 -0.91; O 0.76 2.22 -2.46; Ga 2.57 -1.94 -1.12; O 2.19 1.55 2.19", "imaginary_wavenumber_cm⁻¹": 143}, "end": {"metals_about_the_emptied_site": "GaZn2"}, "end_over_the_start_eV": {"r²SCAN": 0.5, "HSE06": 0.63, "DD-PBE0": 0.66, "HISS": 0.84, "HSE06, relaxed": 0.63}, "barrier_eV": {"r²SCAN": 0.77, "HSE06": 0.89, "DD-PBE0": 0.92, "HISS": 1.09, "HSE06, relaxed": 0.89}, "barrier's_range_across_methods": {"eV": 0.32, "percent_of_their_mean": 35}, "zero-point_change_eV": -0.06, "rates": {"100 °C": {"prefactor_THz": 19.0, "log10_of_the_rate_per_second": {"r²SCAN": 2.9, "HSE06": 1.2, "DD-PBE0": 0.8, "HISS": -1.5, "HSE06, relaxed": 1.2}, "range_in_decades": 4.3}, "250 °C": {"prefactor_THz": 15.0, "log10_of_the_rate_per_second": {"r²SCAN": 5.7, "HSE06": 4.6, "DD-PBE0": 4.3, "HISS": 2.7, "HSE06, relaxed": 4.6}, "range_in_decades": 3.1}, "400 °C": {"prefactor_THz": 13.0, "log10_of_the_rate_per_second": {"r²SCAN": 7.3, "HSE06": 6.4, "DD-PBE0": 6.2, "HISS": 4.9, "HSE06, relaxed": 6.4}, "range_in_decades": 2.4}}}, {"hop": "the vacancy moves", "saddles_on_the_way": 5, "at_the_highest": "a rearrangement on the way", "film's_change": {"furthest_move": "O by 1.92 Å", "move_over_0.5_Å": "7 O, 2 Ga and 3 Zn", "bonds_broken": "2 Ga–O and 7 Zn–O", "bonds_made": "3 Ga–O and 7 Zn–O"}, "saddle": {"its_unstable_mode_moves_most": "Ga", "moving_O's_metals": "Ga at 1.87 Å (4 O), Zn at 1.89 Å (4 O), Zn at 1.99 Å (4 O), Ga at 2.35 Å (5 O)", "atoms_within_3.5_Å_of_the_moving_O_xyz": "O 0.00 0.00 0.00; Ga -0.39 -0.91 -1.58; Zn 0.40 1.81 0.37; Zn 1.70 -0.67 0.79; Ga -1.88 -0.98 1.01; O -1.86 -1.63 -0.69; O 1.26 -2.53 0.58; O 1.58 0.57 2.48; O -1.11 0.24 -2.82; O -2.33 0.51 1.93; O 3.24 -0.25 -0.28; O 0.75 -2.08 -2.41; O -0.18 3.08 -1.16; O -0.39 2.82 1.74; O -1.17 -2.13 2.30; O 2.21 2.60 -0.10", "imaginary_wavenumber_cm⁻¹": 89}, "end": {"metals_about_the_emptied_site": "Zn4"}, "end_over_the_start_eV": {"r²SCAN": 0.53, "HSE06": 0.54, "DD-PBE0": 0.54, "HISS": 0.56, "HSE06, relaxed": 0.53}, "barrier_eV": {"r²SCAN": 0.79, "HSE06": 0.78, "DD-PBE0": 0.78, "HISS": 0.82, "HSE06, relaxed": 0.77}, "barrier's_range_across_methods": {"eV": 0.05, "percent_of_their_mean": 6}, "zero-point_change_eV": 0.01, "rates": {"100 °C": {"prefactor_THz": 8.0, "log10_of_the_rate_per_second": {"r²SCAN": 2.2, "HSE06": 2.4, "DD-PBE0": 2.3, "HISS": 1.8, "HSE06, relaxed": 2.5}, "range_in_decades": 0.7}, "250 °C": {"prefactor_THz": 8.6, "log10_of_the_rate_per_second": {"r²SCAN": 5.3, "HSE06": 5.4, "DD-PBE0": 5.4, "HISS": 5.0, "HSE06, relaxed": 5.5}, "range_in_decades": 0.5}, "400 °C": {"prefactor_THz": 8.8, "log10_of_the_rate_per_second": {"r²SCAN": 7.0, "HSE06": 7.1, "DD-PBE0": 7.1, "HISS": 6.8, "HSE06, relaxed": 7.2}, "range_in_decades": 0.4}}}, {"hop": "the vacancy moves", "saddles_on_the_way": 1, "film's_change": {"furthest_move": "O by 2.01 Å", "move_over_0.5_Å": "6 O and 2 Zn", "bonds_broken": "1 Ga–O and 6 Zn–O", "bonds_made": "1 In–O, 1 Ga–O and 3 Zn–O"}, "saddle": {"its_unstable_mode_moves_most": "O", "moving_O's_metals": "Zn at 1.85 Å (4 O), Zn at 1.89 Å (4 O), Zn at 1.92 Å (4 O)", "atoms_within_3.5_Å_of_the_moving_O_xyz": "O 0.00 0.00 0.00; Zn -1.37 0.59 -1.09; Zn 0.30 -1.83 0.38; Zn 1.45 1.04 0.71; O 1.02 -1.17 2.18; O 2.17 1.41 -1.20; O -1.26 -2.53 -0.66; O -0.94 2.57 -1.09; O -3.06 0.21 -0.12; Zn -2.45 0.41 1.85; O 0.66 2.80 1.45; Ga 2.76 -0.11 -1.97; Zn -2.92 -1.77 0.14; Ga -0.94 3.26 0.63; Zn 1.02 2.63 -2.01", "imaginary_wavenumber_cm⁻¹": 89}, "end": {"metals_about_the_emptied_site": "GaZn3"}, "end_over_the_start_eV": {"r²SCAN": 0.0, "HSE06": 0.06, "DD-PBE0": 0.06, "HISS": 0.0, "HSE06, relaxed": 0.07}, "barrier_eV": {"r²SCAN": 0.99, "HSE06": 1.01, "DD-PBE0": 1.01, "HISS": 0.97, "HSE06, relaxed": 1.01}, "barrier's_range_across_methods": {"eV": 0.04, "percent_of_their_mean": 4}, "zero-point_change_eV": 0.03, "rates": {"100 °C": {"prefactor_THz": 3.3, "log10_of_the_rate_per_second": {"r²SCAN": -0.8, "HSE06": -1.2, "DD-PBE0": -1.2, "HISS": -0.6, "HSE06, relaxed": -1.1}, "range_in_decades": 0.6}, "250 °C": {"prefactor_THz": 4.1, "log10_of_the_rate_per_second": {"r²SCAN": 3.1, "HSE06": 2.8, "DD-PBE0": 2.9, "HISS": 3.3, "HSE06, relaxed": 2.9}, "range_in_decades": 0.4}, "400 °C": {"prefactor_THz": 4.5, "log10_of_the_rate_per_second": {"r²SCAN": 5.3, "HSE06": 5.1, "DD-PBE0": 5.1, "HISS": 5.4, "HSE06, relaxed": 5.1}, "range_in_decades": 0.3}}}]}, {"charge": "0", "start": {"vacant_O_site_in_the_perfect_film": {"its_metals_(and_how_many_O_each_has)": "Ga at 1.85 Å (4 O), Ga at 1.85 Å (4 O), Zn at 1.92 Å (4 O)", "Bader_charge_e": -1.32, "electron's_potential_energy_over_the_mean_at_O_eV": -0.11}, "trapped_electrons": {"of_the_highest_filled_level": "Ga with 3 O has 12% (and gains 0.64 e), Ga with 3 O has 9% (and gains 0.48 e), Zn with 4 O has 8% (and gains 0.24 e)", "closest_of_those_metals": "Ga–Zn at 2.66 Å, against 3.26 in the perfect film"}}, "search": "12 relaxations at neighbouring places, 20 NEBs and 20 saddles", "ionising": "It can give electrons to the conduction band. In r²SCAN the lowest such way found has its top 0.92 eV over the start. That is only an upper bound, and has no rate, since the band lies well over its true edge at this k-point.", "hops": "None with a converged saddle and its electrons trapped all the way was found within about 3.5 eV, which doesn't show that there is none."}], "note_on_the_runs": "A run of rough relaxations has up to four, with the time of all and the steps of the longest.", "run_times": ["rough r²SCAN relaxations of a search, in our DFT code, 10 runs (155 atoms): 137 to 409 s each on 8 vCPUs (AMD EPYC).", "rough r²SCAN bands, with their saddles and descents, in our DFT code, 75 runs (155 atoms): 146 to 1,690 s each on 8 vCPUs (AMD EPYC, Intel Xeon).", "a rough r²SCAN saddle and its descents, in our DFT code, 2 runs (155 atoms): 240 to 268 s each on 4 vCPUs (AMD EPYC 9755).", "r²SCAN saddle search and single point, in our DFT code, 5 runs (155 atoms): 269 to 1,843 s each on 8 vCPUs (AMD EPYC, Intel Xeon).", "single points in HSE06, DD-PBE0, HISS, with the search for lower states, in our DFT code, 2 runs (155 atoms): 36 s each on one H100.", "HSE06 saddle search and single point, in our DFT code (155 atoms): 40 s on one H100.", "r²SCAN relaxation and single point, in our DFT code, 4 runs (155 atoms): 220 to 324 s each on 8 vCPUs (AMD EPYC, AMD EPYC 9755).", "HSE06 relaxation and single point, in our DFT code (155 atoms): 21 s on one H100.", "the whole cell's rough r²SCAN force constants, by finite differences, in our DFT code, 4 runs (155 atoms): 136 to 178 s each on one H200.", "the whole cell's rough r²SCAN force constants, by finite differences, in our DFT code, 2 runs (155 atoms): 152 to 161 s each on one H100.", "single points in HSE06, DD-PBE0, HISS, with the search for lower states, in our DFT code, 6 runs (155 atoms): 34 to 60 s each on one H200.", "HSE06 saddle search and single point, in our DFT code, 3 runs (155 atoms): 30 to 33 s each on one H200.", "HSE06 relaxation and single point, in our DFT code, 3 runs (155 atoms): 19 to 32 s each on one H200.", "single points in r²SCAN, HSE06, DD-PBE0, HISS, with the search for lower states, in our DFT code, 2 runs (155 atoms): 48 to 53 s each on one H100."]}